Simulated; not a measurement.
{"material": "P31c Si₃N₄(10-10) on F-43m GaN(110)", "family": "junctions of semiconductors and insulators", "design": {"substrate": "GaN F-43m", "film": "Si3N4 P31c", "fit": 1}, "method": "One abrupt interface between two stoichiometric slabs in vacuum, at 0 K, with the film strained to the substrate. Indices are on the axes of each space group's standard setting. Each crystal was relaxed beforehand in r²SCAN+rVV10 in VASP. The learned potential PET-MAD ranked its faces and endings, and with D3 chose the arrangement, and but for magnetic metals and some other magnets set the film's thinning and inner displacements and each slab's far face, which DFT holds as they are. r²SCAN+rVV10 in our DFT code (PAW, 480 eV, dipole correction) relaxed up to 6 Å on each side of the interface, and the same atoms of each slab alone, for up to three pairs of endings. The values are those of the pair with the highest work of separation less the cost of its two cuts, which is the potential's less what the bare slabs gain in DFT. Band edges are those of the unstrained bulk crystals in HSE06, plus any spin–orbit shift from r²SCAN in VASP, lined up by the atoms' potentials in each slab's middle, and followed to the interface along any field there.", "check_against_measurements": {"summary": "The valence offsets were compared with published measurements on 103 pairs, whatever face was measured, and the conduction offsets on 40, many of them derived from measured gaps. They were 0.91 and 0.93 eV off (root mean square). Half of the valence offsets were within 0.38 eV, but 19 missed by over 1 eV, and the worst by 3.9 eV. Sorted afterwards, those with a face that is said to be made neutral by a partly filled plane, or with a warning of a field, did no better than predicting no change, and those with a gap of over 6 eV were about 1.2 eV off. The work and the dipole are unchecked. About a fifth of the library was added after this comparison: most of its magnets, ordered alloys and semimetals, every crystal of over 24 atoms, and those with Pr, Nd or a noble gas.", "properties": {"valence offset": {"bar": "missed, with a mean error in a change of 0.92 eV, against a bar of 0.35 and 1.76 for predicting no change", "least_change_taken_as_resolved": "0.95 eV"}, "conduction offset": {"bar": "missed, with a mean error in a change of 0.70 eV, against a bar of 0.35 and 1.42 for predicting no change", "least_change_taken_as_resolved": "0.95 eV"}}}, "known_limit": "Our DFT code often warns that a k-mesh, which is shifted off Γ, lacks the crystal's symmetry. For 107 bulk crystals with that warning, the HSE06 gaps were within 0.1 eV of VASP's. Its effect on the slabs is untested.", "warnings": ["Only those faces of Si₃N₄ that have small cells were tried, so it may have one of lower energy.", "Nothing tests how far the two crystals would react in time, or whether this interface could be grown. Other faces, endings or oxygen contents can give very different values."], "caution": "Some of these results are doubtful; see the notes after them.", "substrate": {"formula": "GaN", "space_group": "F-43m", "lattice_lengths_A": [4.497, 4.497, 4.497], "face": "(110)", "cells_in_the_ending": 1, "outer_planes_before_relaxing": "GaN, GaN at 1.6 Å", "on_the_relaxed_bare_face": "each element's outermost atom lies at a depth of 0.0 Å for N and 0.2 Å for Ga", "hse06_gap_eV": 3.0, "r2scan_rvv10_gap_without_spin_orbit_coupling_eV": 2.14, "spin_orbit_coupling_included": true, "bare_ionisation_energy_eV": 6.66, "bare_electron_affinity_eV": 3.66}, "film": {"formula": "Si3N4", "space_group": "P31c", "lattice_lengths_A": [7.744, 7.744, 5.614], "face": "(10-10)", "cells_in_the_ending": 1, "outer_planes_before_relaxing": "Si, SiN at 0.7 Å, N₄ at 1.2 Å, Si at 1.7 Å (the cut goes through a plane of Si₂, and leaves it partly filled, with Si)", "on_the_relaxed_bare_face": "each element's outermost atom lies at a depth of 0.0 Å for Si and 0.2 Å for N", "note": "The lattice lengths are the unstrained crystal's, and the bare levels the strained film's.", "hse06_gap_eV": 6.14, "r2scan_rvv10_gap_without_spin_orbit_coupling_eV": 5.31, "spin_orbit_coupling_included": false, "bare_ionisation_energy_eV": 6.59, "bare_electron_affinity_eV": 0.44}, "fit": "1 cell of Si₃N₄(10-10) on 3 of GaN(110), with [0001] along [1-1-2], in 42.9 Å² and 156 atoms; the film is strained by +0.6% and −1.9% in the plane and +0.4% along its normal", "values": {"valence_offset_eV": -0.45, "conduction_offset_eV": 2.69, "work_of_separation_J_per_m2": 2.79, "shortest_distance_across_A": 1.71, "interface_dipole_eV": -0.52, "alignment": "straddling (type I), with the lower conduction edge in GaN and the higher valence edge in GaN"}, "standard_errors": {}, "definitions": {"valence_offset_eV": "The film's valence edge less the substrate's.", "conduction_offset_eV": "The film's conduction edge less the substrate's.", "work_of_separation_J_per_m2": "The energy to part the interface into two relaxed slabs, with the film still strained.", "shortest_distance_across_A": "The shortest distance between an atom of the substrate and one of the film.", "interface_dipole_eV": "How far joining raises the film's levels against the substrate's, from where a common vacuum level puts them."}, "search": ["the learned potential PET-MAD, with D3's dispersion, relaxed 64 placings of 2 pairs of endings, and has a work of separation of 2.84 J/m² for this one", "GaN ends, before relaxing and in one cell of its face, in GaN, GaN at 1.6 Å", "Si₃N₄ ends, before relaxing and in one cell of its face, in Si, SiN at 0.7 Å, N₄ at 1.2 Å, Si at 1.7 Å (the cut goes through a plane of Si₂, and leaves it partly filled, with Si)"], "other_endings": ["in the same DFT with Si₃N₄ ending in N₂, Si₂N at 0.5 Å, Si at 1.1 Å, Si at 1.7 Å (the cut goes through a plane of N₄, and leaves it partly filled, with N₂), which ranks 0.13 J/m² behind: valence offset +0.89 eV, conduction offset +4.03 eV, dipole +2.63 eV and work of separation 2.77 J/m², with a bare ionisation energy of 8.41 eV for Si₃N₄ and Si–N nearest across (its joined cell's furthest atom, of N, moved 0.66 Å; less sure, for a rearranged bare slab)"], "bonding": "shortest distance across 1.71 Å (Si–N, the film's atom first); contacts within 1.17 times their covalent radii and 0.7 Å of both atoms' shortest: Si–N 4.7 per nm² at 1.71–1.74 Å, N–Ga 4.7 per nm² at 1.86–1.96 Å", "structure": {"cell_A": [[3.18, 4.497, 0.0], [-6.359, 4.497, 0.0], [0.0, 0.0, 51.84]], "symbols": "Ga N Ga N Ga N Ga N Ga N Ga N Ga N Ga N Ga N Ga N Ga N Ga N Ga N Ga N Ga N Ga N Ga N Ga N Ga N Ga N Ga N Ga N Ga N Ga N Ga N Ga N Ga N Ga N Ga N Ga N Ga N Ga N Ga N Ga N Ga N Ga N Si Si N N N N N Si Si Si Si N N N N N N Si Si Si Si N N N N N Si Si Si Si N N N N N Si Si Si Si N N N N N N Si Si Si Si N N N N N Si Si Si Si N N N N N Si Si Si Si N N N N N N Si Si Si Si N N N N N Si Si", "substrate_atoms": 72, "positions_from_the_learned_potential_A": [[-1.59, 6.96, 6.95], [-3.18, 3.36, 6.72], [-3.18, 4.51, 8.28], [-1.59, 5.61, 8.32], [-1.59, 6.75, 9.93], [-3.18, 7.88, 9.9], [-3.18, 4.5, 11.49], [-1.59, 5.62, 11.49], [-1.59, 6.74, 13.08], [-3.18, 7.87, 13.08], [-0.0, 4.5, 14.67], [-1.59, 5.62, 14.67], [-1.59, 6.74, 16.26], [-3.18, 3.37, 16.26], [-3.18, 4.5, 17.85], [-1.59, 5.62, 17.85], [-1.58, 6.74, 19.44], [-3.18, 7.86, 19.43], [-3.18, 4.46, 21.08], [-1.61, 5.6, 21.01], [-1.55, 6.72, 22.62], [-3.15, 7.87, 22.59], [-2.71, 5.28, 25.46], [-1.55, 5.61, 24.14], [1.59, 2.47, 6.95], [-3.18, 7.86, 6.72], [0.0, 0.02, 8.28], [-4.77, 5.61, 8.32], [1.59, 2.26, 9.93], [0.0, 3.38, 9.9], [0.0, 0.0, 11.49], [-4.77, 5.62, 11.49], [1.59, 2.25, 13.08], [0.0, 3.37, 13.08], [-3.18, 4.5, 14.67], [-4.77, 5.62, 14.67], [1.59, 2.25, 16.26], [-3.18, 7.87, 16.26], [0.0, 0.0, 17.85], [-4.77, 5.62, 17.85], [-4.77, 6.74, 19.44], [0.0, 3.36, 19.43], [0.01, 0.03, 20.95], [-4.76, 5.64, 21.06], [1.62, 2.3, 22.62], [-0.0, 3.34, 22.57], [0.13, 0.22, 23.83], [-4.92, 5.9, 24.34], [-1.59, 2.47, 6.95], [0.0, 3.36, 6.72], [0.0, 4.51, 8.28], [1.59, 5.61, 8.32], [-1.59, 2.26, 9.93], [-3.18, 3.38, 9.9], [-0.0, 4.5, 11.49], [-1.59, 1.12, 11.49], [-1.59, 2.25, 13.08], [-3.18, 3.37, 13.08], [3.18, 4.5, 14.67], [1.59, 5.62, 14.67], [-1.59, 2.25, 16.26], [-0.0, 3.37, 16.26], [-0.0, 4.5, 17.85], [-1.59, 1.12, 17.85], [-1.61, 2.26, 19.43], [-3.19, 3.38, 19.43], [-0.02, 4.52, 20.98], [1.6, 5.61, 21.03], [-1.68, 2.34, 22.58], [-3.23, 3.33, 22.58], [-0.1, 4.51, 24.03], [1.6, 5.57, 24.14], [-0.09, 3.11, 45.12], [2.9, 4.53, 44.45], [-0.78, 1.59, 44.95], [1.38, 3.61, 44.62], [-5.16, 4.04, 44.8], [-1.48, 3.93, 44.61], [-0.4, 6.46, 44.26], [-2.03, 2.38, 43.98], [-1.16, 5.18, 43.47], [1.24, 3.54, 42.8], [-1.52, 7.62, 43.5], [-2.37, 6.18, 42.8], [2.7, 4.33, 42.64], [-1.64, 2.22, 42.31], [-0.11, 4.44, 42.29], [1.18, 1.94, 42.28], [-3.84, 3.92, 42.16], [-3.7, 5.64, 41.85], [-0.32, 1.27, 41.76], [-2.74, 2.97, 41.23], [-0.34, 4.62, 40.61], [-1.88, 4.03, 40.19], [-0.27, 6.28, 40.21], [-3.71, 6.01, 40.12], [-0.21, 1.28, 40.05], [0.94, 3.84, 39.74], [1.18, 2.16, 39.47], [-2.79, 4.97, 39.09], [1.98, 4.97, 38.9], [-0.41, 6.65, 38.53], [-3.82, 3.84, 38.26], [-1.8, 5.78, 37.95], [-2.12, 1.52, 37.87], [-5.03, 6.26, 37.78], [-3.47, 8.54, 37.75], [-5.09, 4.59, 37.34], [2.02, 2.94, 36.75], [-1.93, 5.73, 36.22], [1.04, 5.62, 36.19], [0.84, 3.92, 35.94], [-0.43, 6.38, 35.66], [-4.84, 4.42, 35.63], [-3.25, 6.67, 35.63], [-2.02, 4.14, 35.6], [-0.75, 1.67, 35.32], [-0.55, 3.38, 35.07], [-3.52, 3.48, 35.04], [0.43, 0.69, 34.52], [-3.5, 6.84, 33.92], [-5.06, 6.29, 33.51], [-3.44, 8.51, 33.48], [-0.53, 3.76, 33.38], [-3.38, 3.53, 33.31], [-2.24, 6.09, 33.0], [-2.0, 4.4, 32.73], [0.39, 2.72, 32.36], [-1.2, 7.22, 32.17], [2.77, 4.4, 31.8], [-0.65, 1.6, 31.52], [1.38, 3.54, 31.23], [-5.3, 3.76, 31.13], [-1.86, 4.01, 31.05], [-0.3, 6.27, 31.02], [-1.92, 2.35, 30.62], [-1.15, 5.17, 30.01], [1.26, 3.46, 29.51], [-2.14, 7.85, 29.44], [-2.32, 6.14, 29.18], [2.74, 4.12, 28.92], [-1.67, 2.18, 28.93], [-0.07, 4.37, 28.9], [1.18, 1.85, 28.95], [-3.97, 3.89, 28.51], [-3.73, 5.62, 28.31], [-0.32, 1.25, 28.39], [-2.73, 2.94, 27.75], [-0.38, 4.54, 27.2], [-1.93, 4.07, 26.78], [0.1, 6.12, 26.7], [-3.76, 6.19, 26.7], [-0.24, 1.33, 26.65], [0.77, 3.84, 26.01], [1.16, 2.1, 25.91], [1.47, 5.5, 25.84]], "relaxed_positions_A": [[-1.59, 6.96, 6.95], [-3.18, 3.36, 6.72], [-3.18, 4.51, 8.28], [-1.59, 5.61, 8.32], [-1.59, 6.75, 9.93], [-3.18, 7.88, 9.9], [-3.18, 4.5, 11.49], [-1.59, 5.62, 11.49], [-1.59, 6.74, 13.08], [-3.18, 7.87, 13.08], [0.0, 4.5, 14.67], [-1.59, 5.62, 14.67], [-1.59, 6.74, 16.26], [-3.18, 3.37, 16.26], [-3.18, 4.5, 17.85], [-1.59, 5.62, 17.85], [-1.58, 6.74, 19.44], [-3.17, 7.86, 19.43], [-3.18, 4.47, 21.08], [-1.61, 5.61, 21.01], [-1.54, 6.73, 22.63], [-3.15, 7.87, 22.59], [-2.7, 5.28, 25.46], [-1.55, 5.62, 24.15], [1.59, 2.47, 6.95], [-3.18, 7.86, 6.72], [0.0, 0.02, 8.28], [-4.77, 5.61, 8.32], [1.59, 2.26, 9.93], [0.0, 3.38, 9.9], [0.0, 0.0, 11.49], [-4.77, 5.62, 11.49], [1.59, 2.25, 13.08], [0.0, 3.37, 13.08], [-3.18, 4.5, 14.67], [-4.77, 5.62, 14.67], [1.59, 2.25, 16.26], [-3.18, 7.87, 16.26], [0.0, 0.0, 17.85], [-4.77, 5.62, 17.85], [-4.76, 6.74, 19.44], [0.0, 3.36, 19.43], [0.01, 0.03, 20.96], [-4.76, 5.64, 21.06], [1.62, 2.29, 22.62], [-0.0, 3.34, 22.56], [0.12, 0.21, 23.86], [-4.92, 5.9, 24.35], [-1.59, 2.47, 6.95], [0.0, 3.36, 6.72], [0.0, 4.51, 8.28], [1.59, 5.61, 8.32], [-1.59, 2.26, 9.93], [-3.18, 3.38, 9.9], [0.0, 4.5, 11.49], [-1.59, 1.12, 11.49], [-1.59, 2.25, 13.08], [-3.18, 3.37, 13.08], [3.18, 4.5, 14.67], [1.59, 5.62, 14.67], [-1.59, 2.25, 16.26], [0.0, 3.37, 16.26], [0.0, 4.5, 17.85], [-1.59, 1.12, 17.85], [-1.6, 2.26, 19.44], [-3.19, 3.38, 19.43], [-0.02, 4.52, 20.98], [1.6, 5.61, 21.03], [-1.67, 2.34, 22.58], [-3.22, 3.34, 22.59], [-0.1, 4.5, 24.03], [1.6, 5.57, 24.15], [-0.09, 3.11, 45.15], [2.9, 4.53, 44.47], [-0.78, 1.6, 44.98], [1.37, 3.61, 44.64], [-5.16, 4.04, 44.82], [-1.48, 3.93, 44.63], [-0.4, 6.46, 44.28], [-2.03, 2.38, 44.01], [-1.16, 5.18, 43.49], [1.24, 3.54, 42.83], [-1.52, 7.62, 43.53], [-2.38, 6.18, 42.82], [2.7, 4.33, 42.67], [-1.64, 2.22, 42.33], [-0.11, 4.44, 42.32], [1.18, 1.94, 42.31], [-3.84, 3.92, 42.19], [-3.7, 5.64, 41.87], [-0.32, 1.27, 41.79], [-2.74, 2.97, 41.25], [-0.34, 4.62, 40.64], [-1.88, 4.03, 40.21], [-0.28, 6.28, 40.23], [-3.71, 6.01, 40.14], [-0.21, 1.28, 40.07], [0.94, 3.84, 39.76], [1.18, 2.16, 39.49], [-2.79, 4.97, 39.12], [1.97, 4.97, 38.93], [-0.41, 6.65, 38.56], [-3.83, 3.84, 38.28], [-1.8, 5.78, 37.97], [-2.13, 1.52, 37.9], [-5.03, 6.26, 37.8], [-3.47, 8.54, 37.78], [-5.09, 4.6, 37.36], [2.02, 2.94, 36.77], [-1.93, 5.73, 36.25], [1.04, 5.63, 36.21], [0.83, 3.92, 35.97], [-0.43, 6.38, 35.68], [-4.85, 4.42, 35.66], [-3.26, 6.67, 35.66], [-2.02, 4.14, 35.63], [-0.76, 1.67, 35.34], [-0.55, 3.38, 35.09], [-3.52, 3.48, 35.06], [0.43, 0.69, 34.54], [-3.5, 6.84, 33.95], [-5.06, 6.29, 33.53], [-3.44, 8.51, 33.51], [-0.53, 3.76, 33.41], [-3.39, 3.53, 33.34], [-2.24, 6.09, 33.03], [-2.0, 4.41, 32.75], [0.38, 2.72, 32.38], [-1.21, 7.22, 32.19], [2.77, 4.41, 31.82], [-0.65, 1.6, 31.55], [1.38, 3.54, 31.24], [-5.31, 3.75, 31.15], [-1.86, 4.02, 31.07], [-0.3, 6.28, 31.04], [-1.92, 2.35, 30.64], [-1.15, 5.17, 30.03], [1.26, 3.46, 29.52], [-2.14, 7.85, 29.46], [-2.32, 6.14, 29.19], [2.74, 4.12, 28.94], [-1.67, 2.19, 28.95], [-0.07, 4.37, 28.91], [1.18, 1.85, 28.96], [-3.97, 3.89, 28.53], [-3.73, 5.62, 28.32], [-0.32, 1.25, 28.4], [-2.73, 2.94, 27.76], [-0.39, 4.54, 27.21], [-1.93, 4.07, 26.78], [0.1, 6.12, 26.72], [-3.76, 6.18, 26.71], [-0.25, 1.33, 26.65], [0.77, 3.84, 26.01], [1.15, 2.1, 25.91], [1.47, 5.5, 25.85]], "largest_force_eV_per_A": 0.039}, "notes_on_the_results": {"warnings": ["Alone, the slab of Si₃N₄ has states deep in its gap, as a face that isn't fully reconstructed does. Its bare levels, the dipole and the work may therefore be far from a real surface's, and so may the line-up where the crystals hardly bond.", "The joined cell has rearranged, moving an atom of Ga in GaN by 1.6 Å, and another search could end elsewhere.", "The crystals have begun to react or mix, and the values include that. These atoms have lost at least half of their shortest bonds to their own crystal, and are bonded to the other: 1 Ga of GaN (from N to N)."]}, "run_times": ["structure search with the learned potential PET-MAD and D3 (156 atoms): 432 s on 16 vCPUs (Intel Xeon).", "r²SCAN+rVV10 potentials and edges of a bulk crystal in our DFT code, 2 runs (2 to 28 atoms): 6 to 8 s each on 16 vCPUs (AMD EPYC).", "HSE06 band edges of a bulk crystal in our DFT code, 2 runs (2 to 28 atoms): 4 to 12 s each on 16 vCPUs (AMD EPYC).", "r²SCAN+rVV10 relaxation of a slab in our DFT code, 5 runs (72 to 156 atoms): 56 to 479 s each on 16 vCPUs (AMD EPYC, Intel Xeon).", "r²SCAN+rVV10 single point of a slab in our DFT code, 5 runs (72 to 156 atoms): 37 to 168 s each on 16 vCPUs (AMD EPYC)."]}